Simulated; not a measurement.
{"property": "nucleation of a metal on a surface: a small cluster, flat against heaped", "metal": "Ir", "atoms": 2, "substrate": "bare β-Mo₂N(001)", "series": ["Ir clusters on bare β-Mo₂N(001), by the number of atoms", "Clusters of 2 atoms on bare β-Mo₂N(001), by the metal", "Clusters of 2 Ir atoms, by the substrate"], "slab": "The slab was cut from the bulk crystal, with 4 atomic layers. The lowest 2 are held at the bulk's places. Its cell has 96 atoms. In r²SCAN+rVV10 this slab is slightly lower with weak magnetic moments, which may be an artefact of the functional.", "method": "Plane-wave PAW DFT, with a dipole correction, a 3×3 k-mesh and 0.15 eV of Gaussian smearing, from which the energies are extrapolated to none. PBEsol (cutoff 510 eV) chose the structures. r²SCAN+rVV10 (570 eV) and RPBE (510 eV) relaxed those again wherever they give a value, with no wider search. All are on r²SCAN+rVV10's lattice. In the DFT code each final energy had a search for lower electronic states with collinear spins, which doesn't try every magnetic order. There is no spin–orbit, zero-point or thermal term, and no vibrations were calculated. The free atom is in each method's lowest state, which needn't be the real atom's.", "search": "The learned potentials PET-MAD-S v1.6.0 and PET-OMat-S v1.0.0 (with D3) and a third one relaxed 350 random, grown and altered starts, and any that split or came within 4.3 Å of its periodic image was dropped. PBEsol at 450 eV on a 2×2 k-mesh shifted off Γ began to relax 17 of their low structures, and went on with 6, of which 4 had the full settings. A potential also chose some of the relaxations' steps, but every structure here ends on DFT's own forces (at most 0.06 eV/Å, or 0.08 in the other relaxed methods).", "definitions": "A cluster is heaped if an atom sits on top of others, or stands over 1.2 Å above one and clearly further from the slab, so an upright one counts. Any other is called flat, and can be tilted, puckered or even three-dimensional. Either may be a saddle. One under which a bond of the slab has parted counts apart, as reacted. Reactions, alloying and defects weren't searched for. But for their difference, the energies are of the lower of flat and heaped, and a positive binding is a gain.", "known_errors": "This method missed our own marks against measurements. In r²SCAN+rVV10, dimers' binding on metals had a median error of 47% (0.09 eV; always guessing the measured median gives 34%), too strong in 6 of 14, with the right sign in 10 of 11 changes over 0.1 eV. Lone atoms' binding, nearly all on metals, had a median error of 26% (0.53 eV; always guessing the measured median gives 15%), too strong in 21 of 26, with the right sign in 48 of 62 changes over 0.1 eV. Whether the flat cluster of six is the lower gave the observed wetting in 50 of 59 pairs, and wrongly said 'wets' in 9 and 'does not wet' in 0, while guessing that metals alone are wetted gets 50. No nitride, silica or passivated face was among these. A search of twice the effort from another seed, on 25 random pairs of this sort, ended over 0.1 eV lower for 8 of 129 structures and as much higher for 1 (by at most 1.2 eV, or 11% of that one's binding against free atoms). It found 6 forms that the first hadn't, and missed 3. With a denser mesh (and a metal one layer thicker) or a wider sheet, the binding per atom of 12 clusters of four against free atoms moved by at most 0.09 eV (2%). Heaped less flat moved by at most 0.11 eV (10% of its mean size), but for one case whose new search missed the lowest heap, by 2.0 eV.", "doubts": ["Some of these results are doubtful; see the notes after them."], "energies_eV": {"heaped less flat, for the whole cluster (positive if flat is lower)": {"PBEsol": 2.09, "r²SCAN+rVV10": 1.73, "RPBE": 1.19}, "binding per atom, against lone adatoms": {"PBEsol": -0.33, "r²SCAN+rVV10": -0.35, "RPBE": -0.5}, "binding of the last atom, against a lone adatom": {"PBEsol": -0.66, "r²SCAN+rVV10": -0.7, "RPBE": -1.0}, "energy per atom over the bulk metal": {"PBEsol": 1.49, "r²SCAN+rVV10": 1.51, "RPBE": 1.37}, "binding per atom, against free atoms": {"PBEsol": 6.88, "r²SCAN+rVV10": 6.07, "RPBE": 5.16}}, "agreement_on_the_sign": {"heaped less flat, for the whole cluster (positive if flat is lower)": "all 3 methods agree", "binding per atom, against lone adatoms": "all 3 methods agree"}, "reacted_over_the_lowest_intact_in_PBEsol_eV": -1.56, "structures_in_PBEsol": {"surface_cell_ang": [[12.01, 0.0], [0.0, 12.01]], "flat": {"shape": "a line", "raised_atoms": 0, "distances_between_neighbours_ang": [2.75], "each_atom's_nearest_in_the_slab_ang": ["Mo 2.48, Mo 2.55, Mo 2.67, Mo 2.84", "N 1.91"], "heights_over_the_clean_slab's_highest_atom_but_H_ang": [1.3, 1.36], "largest_move_of_a_slab_atom_but_H_ang": 0.6, "bader_charge_e": -1.06, "atoms'_Hirshfeld_moments_muB": [0.0, 0.0], "moment_of_the_cell_muB": 0.0, "work_function_eV": 4.2, "binding_within_the_cluster_lifted_off_and_frozen_eV": 3.25, "binding_of_that_frozen_cluster_to_the_slab_eV": 10.51, "distance_to_its_periodic_image_ang": 9.4, "atoms_from_its_middle_ang": ["Ir -1.33 -0.34 -0.03", "Ir 1.33 0.34 0.03"], "nearest_slab_atoms_ang": ["N 1.40 -1.04 -1.29", "Mo 2.96 1.29 -1.52", "Mo -0.29 1.25 -1.62", "Mo -0.33 -2.09 -1.58", "Mo -3.08 0.95 -1.58", "Mo -3.10 -1.89 -1.63", "N -1.73 2.68 -1.40", "Mo 2.98 -2.07 -1.69"]}, "heaped": {"shape": "a line", "raised_atoms": 1, "distances_between_neighbours_ang": [2.24], "each_atom's_nearest_in_the_slab_ang": ["Mo 4.30", "Mo 2.59, Mo 2.59, Mo 2.60, Mo 2.61"], "heights_over_the_clean_slab's_highest_atom_but_H_ang": [3.51, 1.27], "largest_move_of_a_slab_atom_but_H_ang": 0.1, "bader_charge_e": -0.87, "atoms'_Hirshfeld_moments_muB": [0.8, 0.1], "moment_of_the_cell_muB": 0.9, "work_function_eV": 4.41, "binding_within_the_cluster_lifted_off_and_frozen_eV": 5.34, "binding_of_that_frozen_cluster_to_the_slab_eV": 6.34, "distance_to_its_periodic_image_ang": 12.0, "atoms_from_its_middle_ang": ["Ir 0.00 0.00 1.12", "Ir 0.00 0.00 -1.12"], "nearest_slab_atoms_ang": ["Mo 1.48 -1.47 -2.64", "Mo -1.48 1.48 -2.64", "Mo -1.47 -1.47 -2.69", "Mo 1.47 1.48 -2.69", "Mo 0.00 0.00 -4.45", "N 0.01 -3.06 -2.45", "N -3.06 0.01 -2.45", "N 3.06 0.00 -2.44", "N -0.01 3.06 -2.44"]}, "reacted": {"shape": "a line", "distances_between_neighbours_ang": [2.55], "each_atom's_nearest_in_the_slab_ang": ["N 1.95", "Mo 2.55, Mo 2.59, Mo 2.68, Mo 2.74"], "heights_over_the_clean_slab's_highest_atom_but_H_ang": [0.89, 1.3], "slab_bonds_parted": {"Mo–N": 3}, "largest_move_of_a_slab_atom_but_H_ang": 1.95, "bader_charge_e": -1.15, "atoms'_Hirshfeld_moments_muB": [0.0, 0.0], "moment_of_the_cell_muB": 0.0, "work_function_eV": 4.27, "distance_to_its_periodic_image_ang": 9.5, "atoms_from_its_middle_ang": ["Ir 0.00 -1.26 -0.21", "Ir 0.00 1.26 0.21"], "nearest_slab_atoms_ang": ["N 0.04 -3.21 -0.07", "Mo -1.64 0.10 -1.43", "Mo 1.73 0.17 -1.33", "Mo -1.42 2.92 -1.36", "Mo 1.47 -3.25 -1.37", "Mo -1.51 -3.25 -1.30", "Mo 1.46 2.92 -1.41", "Mo -0.01 -1.56 -3.13", "Mo 0.01 1.43 -3.19"]}}, "lone_adatom": {"binding_against_the_free_atom_eV": {"PBEsol": 7.21, "r²SCAN+rVV10": 6.41, "RPBE": 5.66}, "in_PBEsol": {"each_atom's_nearest_in_the_slab_ang": ["Mo 2.59, Mo 2.59, Mo 2.62, Mo 2.62"], "heights_over_the_clean_slab's_highest_atom_but_H_ang": [1.36], "largest_move_of_a_slab_atom_but_H_ang": 0.12, "bader_charge_e": -0.74, "atoms'_Hirshfeld_moments_muB": [0.0], "moment_of_the_cell_muB": 0.0, "work_function_eV": 3.97}}, "free_atom's_unpaired_electrons": {"PBEsol": 3.0, "r²SCAN+rVV10": 3.0, "RPBE": 3.0}, "bulk_metal_cohesive_energy_eV": {"PBEsol": 8.38, "r²SCAN+rVV10": 7.58, "RPBE": 6.53}, "clean_slab_in_PBEsol": {"work_function_eV": 3.91}, "notes_on_the_results": {"doubts": ["With 1 and 2 Ir a reacted structure lies lower in PBEsol, so the intact ones that the energies use are only metastable.", "The clean slab is magnetic in r²SCAN+rVV10, which may be an artefact, and the energies there include whatever of that magnetism the metal quenches."]}, "run_times": ["relaxations with a learned potential, and not DFT, 6 runs (97 to 98 atoms): 1 to 11 s each on one shared H100.", "search for a cluster's structures on the learned potential PET-MAD-S v1.6.0, 2 runs (97 to 98 atoms): 279 to 569 s each on 8 vCPUs (AMD EPYC).", "search for a cluster's structures on the learned potential PET-OMat-S v1.0.0, 2 runs (97 to 98 atoms): 204 to 411 s each on 8 vCPUs (AMD EPYC).", "PBEsol points of a first look at a cluster, in the DFT code, 12 runs (97 to 98 atoms): 101 to 251 s each on 16 vCPUs (AMD EPYC, Intel Xeon).", "PBEsol points of a first look at a cluster (first steps chosen on PET-MAD-S v1.6.0, corrected to them), in the DFT code, 4 runs (97 to 98 atoms): 125 to 178 s each on 16 vCPUs (AMD EPYC, Intel Xeon).", "PBEsol points of a first look at a cluster (first steps chosen on PET-OMat-S v1.0.0, corrected to them), in the DFT code, 5 runs (97 to 98 atoms): 116 to 162 s each on 16 vCPUs (AMD EPYC, Intel Xeon).", "PBEsol points that relax a cluster, in the DFT code, 2 runs (98 atoms): 126 to 156 s each on 8 vCPUs (AMD EPYC, Intel Xeon).", "PBEsol points that relax a cluster, with the search for lower states, in the DFT code, 2 runs (98 atoms): 468 to 628 s each on 32 vCPUs (Intel Xeon).", "PBEsol points that relax a cluster, with the search for lower states (first steps chosen on PET-OMat-S v1.0.0, corrected to them), in the DFT code, 4 runs (97 to 98 atoms): 261 to 440 s each on 32 vCPUs (AMD EPYC, Intel Xeon).", "r²SCAN+rVV10 points that relax a cluster, with the search for lower states (first steps chosen on PET-OMat-S v1.0.0, corrected to them), in the DFT code, 2 runs (97 to 98 atoms): 783 to 910 s each on 32 vCPUs (AMD EPYC).", "RPBE points that relax a cluster, with the search for lower states (first steps chosen on PET-OMat-S v1.0.0, corrected to them), in the DFT code, 2 runs (97 to 98 atoms): 287 to 315 s each on 32 vCPUs (AMD EPYC).", "PBEsol single points of a cluster lifted off its slab, with the search for lower states, in the DFT code, 2 runs (2 atoms): 13 to 50 s each on 8 vCPUs (AMD EPYC).", "r²SCAN+rVV10 points that relax a cluster, with the search for lower states, in the DFT code (98 atoms): 1,511 s on 32 vCPUs (AMD EPYC).", "RPBE points that relax a cluster, with the search for lower states, in the DFT code (98 atoms): 434 s on 32 vCPUs (AMD EPYC).", "r²SCAN+rVV10 relaxation of a clean slab (96 atoms): 4,029 s on 16 vCPUs (AMD EPYC).", "PBEsol relaxation of a clean slab, 2 runs (96 atoms): 168 to 531 s each on 16 vCPUs (AMD EPYC).", "test of whether clusters break a slab's bonds, on the learned potential PET-MAD-S v1.6.0 (100 atoms): 222 s on 4 vCPUs (AMD EPYC).", "test of whether clusters break a slab's bonds, on the learned potential PET-OMat-S v1.0.0 (100 atoms): 165 s on 4 vCPUs (AMD EPYC).", "drawing of a cluster's random starts, 14 runs (97 to 102 atoms): 2 to 3 s each on 4 vCPUs (AMD EPYC).", "RPBE relaxation of a clean slab, 2 runs (96 atoms): 236 to 641 s each on 16 vCPUs (AMD EPYC).", "PBEsol single point of a clean slab, with the search for lower states, in the DFT code (96 atoms): 425 s on 16 vCPUs (AMD EPYC).", "PBEsol states of a free atom in the DFT code (1 atoms): 33 s on 8 vCPUs (AMD EPYC).", "PBEsol relaxation of a bulk metal in the DFT code (1 atoms): 8 s on 8 vCPUs (AMD EPYC).", "single point of the clean slab, with no result as it ran out of memory: 341 s on 16 vCPUs (AMD EPYC).", "r²SCAN+rVV10 single point of a clean slab, with the search for lower states, in the DFT code (96 atoms): 1,098 s on 32 vCPUs (AMD EPYC).", "r²SCAN+rVV10 states of a free atom in the DFT code (1 atoms): 242 s on 8 vCPUs (AMD EPYC).", "r²SCAN+rVV10 relaxation of a bulk metal in the DFT code (1 atoms): 12 s on 8 vCPUs (AMD EPYC).", "RPBE single point of a clean slab, with the search for lower states, in the DFT code (96 atoms): 553 s on 16 vCPUs (AMD EPYC).", "RPBE states of a free atom in the DFT code (1 atoms): 68 s on 8 vCPUs (AMD EPYC).", "RPBE relaxation of a bulk metal in the DFT code (1 atoms): 8 s on 8 vCPUs (AMD EPYC)."]}